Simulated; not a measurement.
{"formula": "BaZnP14", "space_group": "Pnma", "property": "effective masses", "method": {"name": "r²SCAN without spin–orbit coupling or phonons, as the bare bands' conductivity masses, averaged over each edge's carriers at 300 K", "program": "The DFT code and BoltzTraP2 26.3.1", "known_error": "In our tests against HSE06 with spin–orbit coupling, r²SCAN's mean masses were 8% off for the electrons of 12 semiconductors and 13% off for the holes of nine, which were mostly too light."}, "notes": ["A carrier's mass is the harmonic mean over directions.", "The distance to the next band is the least at one k-point, among the states within 0.1 eV of the edge.", "A density-of-states mass gives the effective density of states at 300 K, and can lie under the conductivity mass where a band isn't parabolic.", "The calculated cell is nearly 3 copies of a smaller one. That folds the bands, so the next band can be the same one, brought from another wavevector.", "The remaining notes are on the crystal's structure and ground state.", "The gap in r²SCAN is typically 20 to 30% too narrow, by our tests."], "values": {"electron_mass_mₑ": 0.89, "electron_masses_by_direction_mₑ": {"along b": 0.53, "along c": 0.77, "along a": 5.6}, "electron_density_of_states_mass_mₑ": 3.7, "effective_density_of_conduction_states_at_300_K_per_cm3": 1.8e+20, "distance_to_the_next_conduction_band_eV": 0.0, "hole_mass_mₑ": 2.6, "hole_masses_by_direction_mₑ": {"along b": 1.5, "along c": 2.9, "along a": 8.1}, "hole_density_of_states_mass_mₑ": 2.3, "effective_density_of_valence_states_at_300_K_per_cm3": 9e+19, "distance_to_the_next_valence_band_eV": 0.0}, "structure": {"cell": {"a": 12.917, "b": 9.882, "c": 10.828}, "sites": [["Ba", "4c", 0.206, 0.25, 0.056], ["Zn", "4c", 0.3248, 0.25, 0.4938], ["P", "4c", 0.0636, 0.25, 0.7225], ["P", "4c", 0.1797, 0.25, 0.3519], ["P", "4c", 0.4218, 0.25, 0.8932], ["P", "4c", 0.4707, 0.25, 0.3487], ["P", "8d", 0.033, 0.0782, 0.8493], ["P", "8d", 0.0651, 0.5873, 0.7158], ["P", "8d", 0.0786, 0.0804, 0.4111], ["P", "8d", 0.1344, 0.5593, 0.1259], ["P", "8d", 0.1719, 0.5802, 0.3211]], "relaxed_in": "r²SCAN", "starting_structure": "a guess, made by putting other elements into another crystal's structure, and relaxing or resizing it with learned potentials"}, "ground_state": {"method": "r²SCAN", "program": "dft", "energy_above_hull_meV_per_atom": 0, "magnetic_order": "none"}, "run_times": {"this_property": ["r²SCAN single point with band energies, 7 runs (64 atoms, 8 k-points): from 10 s (bands at 1 k-point) to 3.1 min (bands at 320 k-points) on 16 vCPUs, summing to 12 min.", "BoltzTraP2, band interpolation and Boltzmann transport (64 atoms, 18 bands, 577 irreducible k-points): 8 s on 4 vCPUs (AMD EPYC).", "Together these used 3.3 vCPU-hours."]}}